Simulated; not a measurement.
{"series": "On fluorinated α-Al₂O₃(0001), with 15.3 F per nm², one Al atom takes one THF after another", "what_changes": "their number", "about": "These values are gathered from the members' own records, and the series may have further members that aren't given here. A pair of members is compared in the methods that have both. The methods disagree on it if two put it in opposite orders, each by more than any stated margin, and it's otherwise too close to tell if one is within that margin. Signs are counted likewise. A percentage is null where the mean size is within the margin. Agreement between methods doesn't show that they're right.", "quantities": [{"quantity": "the energy of the whole removal from this site, in eV", "methods_and_checks": ["A model of a step in thermal atomic layer etching. Materials and reagents are varied systematically, so this pair needn't be a known or workable etch. Each value is the energy of its equation's right side less the left, so a large positive one is a very unfavourable step. What isn't in square brackets is a gas. Each gas is the one written molecule, though some would condense or form dimers, as those of Al and Ga do strongly. Plane-wave PAW DFT, with no zero-point terms. Learned potentials proposed the structures, r²SCAN+rVV10 converged them, and any other method is a single point on those. RPBE has no dispersion term, so can put a state that dispersion binds, as it does a large adsorbed molecule, far too high. This sort of step hasn't been checked against measurements on surfaces. With two or more ligands on the atom, one search alone can miss a far lower form. "], "members": [{"member": "1", "note": "[surface] + THF → [vacancy] + AlF₃(THF). Its own record lists a doubt.", "r²SCAN+rVV10": 3.05, "HSE06-D3(BJ)": 2.92, "rev-vdW-DF2": 2.41, "RPBE": 1.2, "ωB97M-V": 2.92}, {"member": "2", "note": "[surface] + 2 THF → [vacancy] + AlF₃(THF)₂. Its own record lists a doubt.", "r²SCAN+rVV10": 2.22, "HSE06-D3(BJ)": 2.25, "rev-vdW-DF2": 1.75, "RPBE": 1.04, "ωB97M-V": 2.13}], "agreement": {"margin": 0.03, "all methods but RPBE": {"on_each_member's_sign": {"agree": 2, "disagree": 0}, "on_each_pair's_order": {"agree": 1, "disagree": 0}}, "all methods": {"on_each_member's_sign": {"agree": 2, "disagree": 0}, "on_each_pair's_order": {"agree": 1, "disagree": 0}}, "HSE06-D3(BJ) against r²SCAN+rVV10": {"on_each_member's_sign": {"agree": 2, "disagree": 0}, "on_each_pair's_order": {"agree": 1, "disagree": 0}, "mean_difference": -0.05, "mean_absolute_difference_as_percent_of_the_mean_size": 3.0, "mean_absolute_difference_in_changes_between_members_as_percent_of_their_mean_size": 19.3}, "rev-vdW-DF2 against r²SCAN+rVV10": {"on_each_member's_sign": {"agree": 2, "disagree": 0}, "on_each_pair's_order": {"agree": 1, "disagree": 0}, "mean_difference": -0.555, "mean_absolute_difference_as_percent_of_the_mean_size": 21.1, "mean_absolute_difference_in_changes_between_members_as_percent_of_their_mean_size": 20.5}, "ωB97M-V against r²SCAN+rVV10": {"on_each_member's_sign": {"agree": 2, "disagree": 0}, "on_each_pair's_order": {"agree": 1, "disagree": 0}, "mean_difference": -0.11, "mean_absolute_difference_as_percent_of_the_mean_size": 4.2, "mean_absolute_difference_in_changes_between_members_as_percent_of_their_mean_size": 4.8}, "RPBE against r²SCAN+rVV10": {"on_each_member's_sign": {"agree": 2, "disagree": 0}, "on_each_pair's_order": {"agree": 1, "disagree": 0}, "mean_difference": -1.52, "mean_absolute_difference_as_percent_of_the_mean_size": 57.5, "mean_absolute_difference_in_changes_between_members_as_percent_of_their_mean_size": 80.7}}}]}